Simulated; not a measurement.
{"formula": "FrSH", "space_group": "I4/m", "property": "effective masses", "method": {"name": "r²SCAN+rVV10 without spin–orbit coupling or phonons, as the bare bands' conductivity masses, averaged over each edge's carriers at 300 K", "program": "The DFT code and BoltzTraP2 26.3.1", "known_error": "In our tests against HSE06 with spin–orbit coupling, r²SCAN's mean masses were 8% off for the electrons of 12 semiconductors and 13% off for the holes of nine, which were mostly too light."}, "notes": ["A carrier's mass is the harmonic mean over directions.", "The distance to the next band is the least at one k-point, among the states within 0.1 eV of the edge.", "Spin–orbit coupling on its heavy atoms can change the masses markedly.", "The remaining notes are on the crystal's structure and ground state.", "Nearly all the compounds of Fr from which the hull is built are copies of like elements' compounds, so a missing competing phase is likelier than usual.", "The gap in r²SCAN+rVV10 is typically 20 to 30% too narrow, by our tests."], "values": {"electron_mass_mₑ": 0.31, "electron_density_of_states_mass_mₑ": 0.3, "effective_density_of_conduction_states_at_300_K_per_cm3": 4.2e+18, "conduction_bottom_at": "Γ", "distance_to_the_next_conduction_band_eV": 0.01, "hole_mass_mₑ": 1.8, "hole_masses_by_direction_mₑ": {"in the ab plane": 3.1, "along c": 1.0}, "hole_density_of_states_mass_mₑ": 2.1, "effective_density_of_valence_states_at_300_K_per_cm3": 7.5e+19, "valence_top_at": "Γ", "distance_to_the_next_valence_band_eV": 0.02}, "structure": {"cell": {"a": 8.334, "c": 9.235}, "sites": [["Fr", "4d", 0, 0.5, 0.25], ["Fr", "4e", 0, 0, 0.2301], ["H", "8h", 0.2612, 0.4163, 0], ["S", "8h", 0.2538, 0.7398, 0]], "relaxed_in": "r²SCAN+rVV10", "starting_structure": "a guess, made by putting other elements into another crystal's structure, with its cell estimated from like compounds, by learned potentials and a fit to DFT's volumes"}, "ground_state": {"method": "r²SCAN+rVV10", "program": "dft", "energy_above_hull_meV_per_atom": 0, "magnetic_order": "none"}, "run_times": {"this_property": ["r²SCAN+rVV10 single point with band energies (12 atoms, 3×3×3 k-mesh, bands at 32 k-points): 40 s on 4 vCPUs (Intel Xeon).", "r²SCAN+rVV10 single point with band energies, 5 runs (12 atoms, 3×3×3 k-mesh): from 27 s (bands at 89 k-points) to 63 s (bands at 320 k-points) on 16 vCPUs (Intel Xeon), summing to 3.2 min.", "BoltzTraP2, band interpolation and Boltzmann transport (12 atoms, 11 bands, 543 irreducible k-points): 20 s on 4 vCPUs (AMD EPYC).", "Together these used 56 vCPU-minutes."]}}